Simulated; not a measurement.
{"material": "Cmcm La₃TaO₇(100) on P4/nmm SrTiN₂(001)", "family": "junctions of semiconductors and insulators", "design": {"substrate": "SrTiN2", "film": "La3TaO7", "fit": 1}, "method": "One abrupt interface between two stoichiometric slabs in vacuum, at 0 K, with the film strained to the substrate. Indices are on the axes of each space group's standard setting. Each crystal was relaxed beforehand in r²SCAN+rVV10 in VASP. The learned potential PET-MAD ranked its faces and endings, and with D3 chose the arrangement, and but for magnetic metals and some other magnets set the film's thinning and inner displacements and each slab's far face, which DFT holds as they are. r²SCAN+rVV10 in our DFT code (PAW, 480 eV, dipole correction) relaxed up to 6 Å on each side of the interface, and the same atoms of each slab alone, for up to three pairs of endings. The values are those of the pair with the highest work of separation less the cost of its two cuts, which is the potential's less what the bare slabs gain in DFT. Band edges are those of the unstrained bulk crystals in HSE06, plus any spin–orbit shift from r²SCAN in VASP, lined up by the atoms' potentials in each slab's middle, and followed to the interface along any field there.", "check_against_measurements": {"summary": "The valence offsets were compared with published measurements on 103 pairs, whatever face was measured, and the conduction offsets on 40, many of them derived from measured gaps. They were 0.91 and 0.93 eV off (root mean square). Half of the valence offsets were within 0.38 eV, but 19 missed by over 1 eV, and the worst by 3.9 eV. Sorted afterwards, those with a face that is said to be made neutral by a partly filled plane, or with a warning of a field, did no better than predicting no change, and those with a gap of over 6 eV were about 1.2 eV off. The work and the dipole are unchecked. About a fifth of the library was added after this comparison: most of its magnets, ordered alloys and semimetals, every crystal of over 24 atoms, and those with Pr, Nd or a noble gas.", "properties": {"valence offset": {"bar": "missed, with a mean error in a change of 0.92 eV, against a bar of 0.35 and 1.76 for predicting no change", "least_change_taken_as_resolved": "0.95 eV"}, "conduction offset": {"bar": "missed, with a mean error in a change of 0.70 eV, against a bar of 0.35 and 1.42 for predicting no change", "least_change_taken_as_resolved": "0.95 eV"}}}, "warnings": ["Nothing tests how far the two crystals would react in time, or whether this interface could be grown. Other faces, endings or oxygen contents can give very different values."], "substrate": {"formula": "SrTiN2", "space_group": "P4/nmm", "lattice_lengths_A": [3.877, 3.877, 7.692], "face": "(001)", "cells_in_the_ending": 1, "outer_planes_before_relaxing": "SrN, Ti at 1.9 Å, N₂ at 2.6 Å", "on_the_relaxed_bare_face": "each element's outermost atom lies at a depth of 0.0 Å for Sr, 0.1 Å for N and 1.9 Å for Ti", "hse06_gap_eV": 1.92, "r2scan_rvv10_gap_without_spin_orbit_coupling_eV": 1.15, "spin_orbit_coupling_included": true, "bare_ionisation_energy_eV": 3.2, "bare_electron_affinity_eV": 1.28}, "film": {"formula": "La3TaO7", "space_group": "Cmcm", "lattice_lengths_A": [11.17, 7.529, 7.749], "face": "(100)", "cells_in_the_ending": 1, "outer_planes_before_relaxing": "La₂, O₆ at 1.1 Å, La₂Ta₂O₂ at 2.5 Å", "on_the_relaxed_bare_face": "each element's outermost atom lies at a depth of 0.0 Å for La, 0.5 Å for O and 2.3 Å for Ta", "note": "The lattice lengths are the unstrained crystal's, and the bare levels the strained film's.", "hse06_gap_eV": 4.93, "r2scan_rvv10_gap_without_spin_orbit_coupling_eV": 3.94, "spin_orbit_coupling_included": true, "bare_ionisation_energy_eV": 4.15, "bare_electron_affinity_eV": -0.78}, "fit": "1 cell of La₃TaO₇(100) on 4 of SrTiN₂(001), with [001] along [100], in 60.1 Å² and 184 atoms; the film is strained by +3.0% and +0.1% in the plane and −1.1% along its normal", "values": {"valence_offset_eV": -1.84, "conduction_offset_eV": 1.17, "work_of_separation_J_per_m2": 0.99, "shortest_distance_across_A": 2.51, "interface_dipole_eV": -0.89, "alignment": "straddling (type I), with the lower conduction edge in SrTiN₂ and the higher valence edge in SrTiN₂"}, "standard_errors": {}, "definitions": {"valence_offset_eV": "The film's valence edge less the substrate's.", "conduction_offset_eV": "The film's conduction edge less the substrate's.", "work_of_separation_J_per_m2": "The energy to part the interface into two relaxed slabs, with the film still strained.", "shortest_distance_across_A": "The shortest distance between an atom of the substrate and one of the film.", "interface_dipole_eV": "How far joining raises the film's levels against the substrate's, from where a common vacuum level puts them."}, "search": ["the learned potential PET-MAD, with D3's dispersion, relaxed 32 placings, and has a work of separation of 0.98 J/m² for this one", "SrTiN₂ ends, before relaxing and in one cell of its face, in SrN, Ti at 1.9 Å, N₂ at 2.6 Å", "La₃TaO₇ ends, before relaxing and in one cell of its face, in La₂, O₆ at 1.1 Å, La₂Ta₂O₂ at 2.5 Å"], "other_endings": [], "bonding": "shortest distance across 2.51 Å (La–N, the film's atom first); contacts within 1.17 times their covalent radii and 0.7 Å of both atoms' shortest: La–N 3.3 per nm² at 2.51 Å, O–Sr 3.3 per nm² at 2.56 Å", "structure": {"cell_A": [[7.754, 0.0, 0.0], [0.0, 7.754, 0.0], [0.0, 0.0, 57.6]], "symbols": "Sr N Ti N N Ti N Sr Sr N Ti N N Ti N Sr Sr N Ti N N Ti N Sr Sr N Ti N N Ti N Sr Sr N Ti N N Ti N Sr Sr N Ti N N Ti N Sr Sr N Ti N N Ti N Sr Sr N Ti N N Ti N Sr Sr N Ti N N Ti N Sr Sr N Ti N N Ti N Sr Sr N Ti N N Ti N Sr Sr N Ti N N Ti N Sr La La O O O O O O La La Ta Ta O O O O O O O O La La La La O O O O O O La La Ta Ta O O O O O O O O La La La La O O O O O O La La Ta Ta O O O O O O O O La La La La O O O O O O La La Ta Ta O O O O O O O O La La", "substrate_atoms": 96, "positions_from_the_learned_potential_A": [[0.01, 1.94, 6.84], [1.94, 0.0, 7.0], [1.94, 0.0, 8.81], [7.75, 0.0, 9.47], [1.93, 1.94, 9.48], [7.75, 1.94, 10.13], [0.0, 1.94, 11.96], [1.94, 0.0, 12.07], [0.0, 1.94, 14.56], [1.94, 0.0, 14.66], [1.94, 0.0, 16.49], [0.0, 0.0, 17.16], [1.94, 1.94, 17.16], [0.0, 1.94, 17.82], [0.0, 1.94, 19.65], [1.94, 0.0, 19.76], [0.0, 1.94, 22.25], [1.94, 0.0, 22.35], [1.94, 7.75, 24.19], [7.75, 0.02, 24.82], [1.92, 1.95, 24.82], [0.01, 1.91, 25.51], [0.03, 1.99, 27.38], [2.18, 0.1, 27.86], [0.01, 5.82, 6.84], [1.94, 3.88, 7.0], [1.94, 3.88, 8.81], [7.75, 3.88, 9.47], [1.93, 5.82, 9.48], [7.75, 5.82, 10.13], [0.0, 5.82, 11.96], [1.94, 3.88, 12.07], [0.0, 5.82, 14.56], [1.94, 3.88, 14.66], [1.94, 3.88, 16.49], [0.0, 3.88, 17.16], [1.94, 5.82, 17.16], [0.0, 5.82, 17.82], [0.0, 5.82, 19.65], [1.94, 3.88, 19.76], [0.0, 5.82, 22.25], [1.94, 3.88, 22.35], [1.94, 3.88, 24.17], [0.0, 3.87, 24.86], [1.95, 5.81, 24.87], [7.74, 5.85, 25.51], [7.71, 5.76, 27.29], [1.85, 3.94, 27.25], [3.88, 1.94, 6.84], [5.82, 0.0, 7.0], [5.82, 0.0, 8.81], [3.87, 0.0, 9.47], [5.81, 1.94, 9.48], [3.88, 1.94, 10.13], [3.88, 1.94, 11.96], [5.82, 0.0, 12.07], [3.88, 1.94, 14.56], [5.82, 0.0, 14.66], [5.82, 0.0, 16.49], [3.88, 0.0, 17.16], [5.82, 1.94, 17.16], [3.88, 1.94, 17.82], [3.88, 1.94, 19.65], [5.82, 0.0, 19.76], [3.88, 1.94, 22.25], [5.82, 0.0, 22.35], [5.81, 0.01, 24.19], [3.87, 7.74, 24.82], [5.83, 1.95, 24.87], [3.87, 1.92, 25.51], [3.83, 2.01, 27.29], [6.05, 7.65, 27.86], [3.88, 5.82, 6.84], [5.82, 3.88, 7.0], [5.82, 3.88, 8.81], [3.87, 3.88, 9.47], [5.81, 5.82, 9.48], [3.88, 5.82, 10.13], [3.88, 5.82, 11.96], [5.82, 3.88, 12.07], [3.88, 5.82, 14.56], [5.82, 3.88, 14.66], [5.82, 3.88, 16.49], [3.88, 3.88, 17.16], [5.82, 5.82, 17.16], [3.88, 5.82, 17.82], [3.88, 5.82, 19.65], [5.82, 3.88, 19.76], [3.88, 5.82, 22.25], [5.82, 3.88, 22.35], [5.82, 3.88, 24.17], [3.88, 3.9, 24.86], [5.8, 5.82, 24.82], [3.89, 5.86, 25.51], [3.91, 5.78, 27.38], [5.73, 3.82, 27.26], [7.22, 6.41, 50.73], [3.33, 1.33, 50.76], [7.26, 4.39, 50.1], [3.38, 3.33, 50.1], [5.12, 6.43, 49.82], [1.57, 6.32, 49.86], [5.45, 1.37, 49.91], [1.22, 1.22, 49.92], [1.56, 4.16, 48.74], [5.44, 3.59, 48.77], [1.43, 0.01, 48.42], [5.31, 0.0, 48.41], [3.35, 0.51, 48.45], [7.23, 7.26, 48.41], [5.59, 1.58, 47.21], [1.17, 1.28, 47.01], [5.02, 6.58, 46.93], [1.72, 6.22, 47.18], [3.45, 3.74, 47.19], [7.31, 4.03, 47.18], [3.4, 1.68, 46.02], [7.27, 6.07, 46.01], [7.27, 2.28, 45.54], [3.39, 5.48, 45.54], [7.26, 0.18, 44.47], [3.39, 7.58, 44.47], [5.08, 2.47, 44.4], [1.71, 2.46, 44.4], [5.58, 5.3, 44.4], [1.19, 5.3, 44.4], [1.45, 0.0, 43.02], [5.32, 0.0, 43.02], [1.45, 3.88, 43.02], [5.33, 3.88, 43.02], [3.39, 4.36, 43.02], [7.27, 3.4, 43.02], [5.58, 5.3, 41.64], [1.19, 5.3, 41.64], [5.08, 2.47, 41.64], [1.71, 2.46, 41.64], [3.39, 7.58, 41.58], [7.26, 0.18, 41.57], [3.39, 5.48, 40.5], [7.27, 2.28, 40.51], [7.27, 6.16, 40.01], [3.39, 1.6, 40.02], [7.26, 4.06, 38.94], [3.39, 3.7, 38.94], [5.08, 6.35, 38.88], [1.71, 6.34, 38.87], [5.58, 1.43, 38.87], [1.19, 1.43, 38.87], [1.45, 3.88, 37.5], [5.32, 3.88, 37.5], [1.45, 0.0, 37.5], [5.33, 0.01, 37.49], [3.39, 0.48, 37.5], [7.27, 7.28, 37.5], [5.58, 1.43, 36.12], [1.19, 1.43, 36.12], [5.08, 6.35, 36.11], [1.71, 6.34, 36.12], [3.39, 3.7, 36.05], [7.26, 4.06, 36.05], [3.39, 1.6, 34.98], [7.27, 6.16, 34.98], [7.24, 2.22, 34.52], [3.36, 5.55, 34.52], [7.15, 0.14, 33.28], [3.28, 7.61, 33.29], [5.05, 2.31, 33.12], [1.75, 2.87, 33.84], [5.62, 4.91, 33.82], [1.18, 5.46, 33.11], [1.2, 7.47, 31.72], [5.08, 0.28, 31.74], [1.61, 3.77, 32.17], [5.49, 4.0, 32.16], [3.47, 4.3, 32.18], [7.34, 3.46, 32.19], [5.48, 5.74, 31.23], [1.48, 4.49, 30.27], [5.37, 3.27, 30.26], [1.61, 2.02, 31.24], [3.15, 7.31, 30.18], [7.04, 0.45, 30.18], [3.7, 5.16, 29.79], [7.58, 2.59, 29.8]], "relaxed_positions_A": [[0.01, 1.94, 6.84], [1.94, 0.0, 7.0], [1.94, 0.0, 8.81], [7.75, 0.0, 9.47], [1.93, 1.94, 9.48], [7.75, 1.94, 10.13], [0.0, 1.94, 11.96], [1.94, 0.0, 12.07], [0.0, 1.94, 14.56], [1.94, 0.0, 14.66], [1.94, 0.0, 16.49], [0.0, 0.0, 17.16], [1.94, 1.94, 17.16], [0.0, 1.94, 17.82], [0.0, 1.94, 19.65], [1.94, 0.0, 19.76], [0.0, 1.94, 22.25], [1.94, 0.0, 22.35], [1.94, 7.75, 24.19], [7.75, 0.01, 24.81], [1.93, 1.94, 24.82], [0.01, 1.91, 25.51], [0.03, 1.99, 27.37], [2.2, 0.12, 27.87], [0.01, 5.82, 6.84], [1.94, 3.88, 7.0], [1.94, 3.88, 8.81], [7.75, 3.88, 9.47], [1.93, 5.82, 9.48], [7.75, 5.82, 10.13], [0.0, 5.82, 11.96], [1.94, 3.88, 12.07], [0.0, 5.82, 14.56], [1.94, 3.88, 14.66], [1.94, 3.88, 16.49], [0.0, 3.88, 17.16], [1.94, 5.82, 17.16], [0.0, 5.82, 17.82], [0.0, 5.82, 19.65], [1.94, 3.88, 19.76], [0.0, 5.82, 22.25], [1.94, 3.88, 22.35], [1.94, 3.88, 24.17], [0.0, 3.87, 24.86], [1.95, 5.81, 24.85], [7.74, 5.84, 25.5], [7.71, 5.76, 27.29], [1.86, 3.94, 27.25], [3.88, 1.94, 6.84], [5.82, 0.0, 7.0], [5.82, 0.0, 8.81], [3.87, 0.0, 9.47], [5.81, 1.94, 9.48], [3.88, 1.94, 10.13], [3.88, 1.94, 11.96], [5.82, 0.0, 12.07], [3.88, 1.94, 14.56], [5.82, 0.0, 14.66], [5.82, 0.0, 16.49], [3.88, 0.0, 17.16], [5.82, 1.94, 17.16], [3.88, 1.94, 17.82], [3.88, 1.94, 19.65], [5.82, 0.0, 19.76], [3.88, 1.94, 22.25], [5.82, 0.0, 22.35], [5.81, 0.0, 24.19], [3.87, 7.74, 24.81], [5.83, 1.95, 24.85], [3.87, 1.91, 25.5], [3.83, 2.0, 27.28], [6.07, 7.64, 27.88], [3.88, 5.82, 6.84], [5.82, 3.88, 7.0], [5.82, 3.88, 8.81], [3.87, 3.88, 9.47], [5.81, 5.82, 9.48], [3.88, 5.82, 10.13], [3.88, 5.82, 11.96], [5.82, 3.88, 12.07], [3.88, 5.82, 14.56], [5.82, 3.88, 14.66], [5.82, 3.88, 16.49], [3.88, 3.88, 17.16], [5.82, 5.82, 17.16], [3.88, 5.82, 17.82], [3.88, 5.82, 19.65], [5.82, 3.88, 19.76], [3.88, 5.82, 22.25], [5.82, 3.88, 22.35], [5.82, 3.88, 24.17], [3.88, 3.89, 24.86], [5.8, 5.81, 24.82], [3.89, 5.85, 25.51], [3.91, 5.77, 27.37], [5.73, 3.81, 27.25], [7.22, 6.41, 50.74], [3.33, 1.33, 50.78], [7.26, 4.39, 50.12], [3.38, 3.33, 50.12], [5.12, 6.43, 49.84], [1.58, 6.32, 49.88], [5.46, 1.37, 49.92], [1.22, 1.22, 49.94], [1.57, 4.16, 48.76], [5.44, 3.59, 48.79], [1.44, 0.0, 48.43], [5.31, -0.0, 48.43], [3.35, 0.5, 48.47], [7.23, 7.26, 48.43], [5.59, 1.57, 47.23], [1.17, 1.28, 47.02], [5.02, 6.58, 46.95], [1.72, 6.22, 47.2], [3.45, 3.74, 47.2], [7.31, 4.03, 47.2], [3.4, 1.68, 46.03], [7.27, 6.07, 46.03], [7.27, 2.28, 45.56], [3.39, 5.48, 45.56], [7.27, 0.18, 44.49], [3.39, 7.58, 44.49], [5.08, 2.47, 44.42], [1.71, 2.46, 44.42], [5.58, 5.3, 44.42], [1.2, 5.3, 44.42], [1.45, 0.0, 43.04], [5.33, -0.0, 43.04], [1.46, 3.88, 43.04], [5.33, 3.88, 43.04], [3.39, 4.36, 43.04], [7.27, 3.4, 43.04], [5.58, 5.3, 41.66], [1.19, 5.3, 41.66], [5.08, 2.47, 41.66], [1.71, 2.46, 41.66], [3.39, 7.58, 41.59], [7.27, 0.18, 41.59], [3.39, 5.48, 40.52], [7.27, 2.28, 40.52], [7.27, 6.16, 40.03], [3.39, 1.6, 40.03], [7.27, 4.06, 38.96], [3.39, 3.7, 38.96], [5.08, 6.34, 38.9], [1.71, 6.33, 38.89], [5.58, 1.42, 38.89], [1.2, 1.43, 38.89], [1.45, 3.88, 37.52], [5.33, 3.88, 37.52], [1.46, 0.0, 37.52], [5.33, 0.0, 37.51], [3.39, 0.48, 37.52], [7.27, 7.28, 37.51], [5.58, 1.43, 36.14], [1.19, 1.42, 36.14], [5.08, 6.35, 36.13], [1.71, 6.34, 36.13], [3.39, 3.7, 36.07], [7.27, 4.06, 36.07], [3.39, 1.6, 34.99], [7.27, 6.16, 35.0], [7.24, 2.22, 34.53], [3.36, 5.54, 34.53], [7.16, 0.15, 33.29], [3.29, 7.61, 33.29], [5.05, 2.31, 33.15], [1.75, 2.84, 33.83], [5.63, 4.93, 33.82], [1.18, 5.45, 33.14], [1.21, 7.46, 31.73], [5.09, 0.3, 31.73], [1.6, 3.77, 32.17], [5.47, 4.0, 32.17], [3.46, 4.3, 32.19], [7.34, 3.46, 32.19], [5.48, 5.74, 31.22], [1.48, 4.53, 30.29], [5.36, 3.23, 30.29], [1.6, 2.03, 31.22], [3.17, 7.32, 30.17], [7.05, 0.44, 30.17], [3.69, 5.17, 29.8], [7.57, 2.59, 29.8]], "largest_force_eV_per_A": 0.041}, "run_times": ["structure search with the learned potential PET-MAD and D3 (184 atoms): 389 s on 16 vCPUs (AMD EPYC).", "r²SCAN+rVV10 potentials and edges of a bulk crystal in our DFT code, 2 runs (8 to 22 atoms): 7 to 14 s each on 16 vCPUs (AMD EPYC).", "HSE06 band edges of a bulk crystal in our DFT code (8 atoms): 4 s on 16 vCPUs (AMD EPYC).", "HSE06 band edges of a bulk crystal in our DFT code (22 atoms): 7 s on 60 vCPUs (AMD EPYC).", "r²SCAN+rVV10 relaxation of a slab in our DFT code, 3 runs (88 to 184 atoms): 53 to 210 s each on 16 vCPUs (AMD EPYC).", "r²SCAN+rVV10 single point of a slab in our DFT code, 3 runs (88 to 184 atoms): 73 to 537 s each on 16 vCPUs (AMD EPYC, Intel Xeon)."]}